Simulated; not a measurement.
{"material": "I-42d CuInTe₂(110) on F-43m SiC(110)", "family": "junctions of semiconductors and insulators", "design": {"substrate": "SiC", "film": "CuInTe2", "fit": 1}, "method": "One abrupt interface between two stoichiometric slabs in vacuum, at 0 K, with the film strained to the substrate. Indices are on the axes of each space group's standard setting. Each crystal was relaxed beforehand in r²SCAN+rVV10 in VASP. The learned potential PET-MAD ranked its faces and endings, and with D3 chose the arrangement, and but for magnetic metals and some other magnets set the film's thinning and inner displacements and each slab's far face, which DFT holds as they are. r²SCAN+rVV10 in our DFT code (PAW, 480 eV, dipole correction) relaxed up to 6 Å on each side of the interface, and the same atoms of each slab alone, for up to three pairs of endings. The values are those of the pair with the highest work of separation less the cost of its two cuts, which is the potential's less what the bare slabs gain in DFT. Band edges are those of the unstrained bulk crystals in HSE06, plus any spin–orbit shift from r²SCAN in VASP, lined up by the atoms' potentials in each slab's middle, and followed to the interface along any field there.", "check_against_measurements": {"summary": "The valence offsets were compared with published measurements on 103 pairs, whatever face was measured, and the conduction offsets on 40, many of them derived from measured gaps. They were 0.91 and 0.93 eV off (root mean square). Half of the valence offsets were within 0.38 eV, but 19 missed by over 1 eV, and the worst by 3.9 eV. Sorted afterwards, those with a face that is said to be made neutral by a partly filled plane, or with a warning of a field, did no better than predicting no change, and those with a gap of over 6 eV were about 1.2 eV off. The work and the dipole are unchecked. About a fifth of the library was added after this comparison: most of its magnets, ordered alloys and semimetals, every crystal of over 24 atoms, and those with Pr, Nd or a noble gas.", "properties": {"valence offset": {"bar": "missed, with a mean error in a change of 0.92 eV, against a bar of 0.35 and 1.76 for predicting no change", "least_change_taken_as_resolved": "0.95 eV"}, "conduction offset": {"bar": "missed, with a mean error in a change of 0.70 eV, against a bar of 0.35 and 1.42 for predicting no change", "least_change_taken_as_resolved": "0.95 eV"}}}, "known_limit": "Our DFT code often warns that a k-mesh, which is shifted off Γ, lacks the crystal's symmetry. For 107 bulk crystals with that warning, the HSE06 gaps were within 0.1 eV of VASP's. Its effect on the slabs is untested.", "warnings": ["Nothing tests how far the two crystals would react in time, or whether this interface could be grown. Other faces, endings or oxygen contents can give very different values."], "caution": "Some of these results are doubtful; see the notes after them.", "substrate": {"formula": "SiC", "space_group": "F-43m", "lattice_lengths_A": [4.35, 4.35, 4.35], "face": "(110)", "cells_in_the_ending": 1, "outer_planes_before_relaxing": "SiC, SiC at 1.5 Å", "on_the_relaxed_bare_face": "each element's outermost atom lies at a depth of 0.0 Å for C and 0.2 Å for Si", "hse06_gap_eV": 2.22, "r2scan_rvv10_gap_without_spin_orbit_coupling_eV": 1.68, "spin_orbit_coupling_included": false, "bare_ionisation_energy_eV": 6.72, "bare_electron_affinity_eV": 4.49}, "film": {"formula": "CuInTe2", "space_group": "I-42d", "lattice_lengths_A": [6.209, 6.209, 12.407], "face": "(110)", "cells_in_the_ending": 1, "outer_planes_before_relaxing": "CuInTe, Te at 0.3 Å, CuInTe at 2.3 Å, Te at 2.5 Å", "on_the_relaxed_bare_face": "each element's outermost atom lies at a depth of 0.0 Å for Te, 0.9 Å for Cu and 0.9 Å for In", "note": "The lattice lengths are the unstrained crystal's, and the bare levels the strained film's.", "hse06_gap_eV": 0.83, "r2scan_rvv10_gap_without_spin_orbit_coupling_eV": 0.46, "spin_orbit_coupling_included": true, "bare_ionisation_energy_eV": 5.0, "bare_electron_affinity_eV": 4.17}, "fit": "1 cell of CuInTe₂(110) on 4 of SiC(110), with [1-11] along [1-1-1], in 53.5 Å² and 140 atoms; the film is strained by −0.8% and −0.9% in the plane and +0.8% along its normal", "values": {"valence_offset_eV": 1.01, "conduction_offset_eV": -0.38, "work_of_separation_J_per_m2": 1.53, "shortest_distance_across_A": 1.95, "interface_dipole_eV": -0.71, "alignment": "straddling (type I), with the lower conduction edge in CuInTe₂ and the higher valence edge in CuInTe₂"}, "standard_errors": {}, "definitions": {"valence_offset_eV": "The film's valence edge less the substrate's.", "conduction_offset_eV": "The film's conduction edge less the substrate's.", "work_of_separation_J_per_m2": "The energy to part the interface into two relaxed slabs, with the film still strained.", "shortest_distance_across_A": "The shortest distance between an atom of the substrate and one of the film.", "interface_dipole_eV": "How far joining raises the film's levels against the substrate's, from where a common vacuum level puts them."}, "search": ["the learned potential PET-MAD, with D3's dispersion, relaxed 32 placings, and has a work of separation of 1.32 J/m² for this one", "SiC ends, before relaxing and in one cell of its face, in SiC, SiC at 1.5 Å", "CuInTe₂ ends, before relaxing and in one cell of its face, in CuInTe, Te at 0.3 Å, CuInTe at 2.3 Å, Te at 2.5 Å"], "other_endings": [], "bonding": "shortest distance across 1.95 Å (Cu–C, the film's atom first); contacts within 1.17 times their covalent radii and 0.7 Å of both atoms' shortest: Cu–C 1.9 per nm² at 1.95 Å, Te–C 1.9 per nm² at 2.19 Å, In–C 3.7 per nm² at 2.39–2.40 Å, Te–Si 5.6 per nm² at 2.56–2.79 Å, In–Si 3.7 per nm² at 2.57–2.80 Å", "structure": {"cell_A": [[6.152, 4.35, 0.0], [-6.152, 4.35, 0.0], [0.0, 0.0, 56.0]], "symbols": "Si C Si C Si C Si C Si C Si C Si C Si C Si C Si C Si C Si C Si C Si C Si C Si C Si C Si C Si C Si C Si C Si C Si C Si C Si C Si C Si C Si C Si C Si C Si C Si C Si C Si C Si C Si C Si C Si C Si C Si C Si C Si C Si C Si C Si C Si C Si C Si C Te Cu In Te Te Cu In Te Te Cu In Te Te Cu In Te Te Cu In Te Te Cu In Te Te Cu In Te Te Cu In Te Te Cu In Te Te Cu In Te Te Cu In Te", "substrate_atoms": 96, "positions_from_the_learned_potential_A": [[-1.54, 6.3, 7.65], [-3.08, 5.48, 7.41], [-3.08, 4.35, 8.88], [4.61, 3.29, 8.92], [-1.54, 6.52, 10.49], [-3.08, 5.43, 10.46], [-3.08, 4.35, 12.0], [4.61, 3.27, 12.01], [-1.54, 6.53, 13.54], [-3.08, 5.44, 13.54], [-3.08, 4.35, 15.08], [4.61, 3.26, 15.08], [-1.54, 6.53, 16.62], [-3.08, 5.44, 16.62], [-3.08, 4.35, 18.16], [-1.54, 7.61, 18.16], [-1.53, 6.53, 19.7], [-3.08, 5.45, 19.68], [-3.08, 4.35, 21.18], [-1.53, 7.61, 21.24], [-1.52, 6.54, 22.82], [-3.08, 5.5, 22.71], [-3.09, 4.19, 23.94], [4.63, 3.3, 24.28], [1.53, 1.95, 7.65], [-0.0, 1.13, 7.41], [-0.0, 0.0, 8.88], [1.54, 3.29, 8.92], [1.54, 2.17, 10.49], [-0.0, 1.08, 10.46], [-0.0, 0.0, 12.0], [1.54, 3.27, 12.01], [1.54, 2.18, 13.54], [-0.0, 1.09, 13.54], [-6.15, 4.35, 15.08], [1.54, 3.26, 15.08], [1.54, 2.18, 16.62], [0.0, 1.09, 16.62], [-0.0, 8.7, 18.16], [1.54, 3.26, 18.16], [1.53, 2.18, 19.7], [0.0, 1.08, 19.7], [0.0, 8.7, 21.24], [1.53, 3.26, 21.22], [1.52, 2.2, 22.8], [0.01, 1.09, 22.79], [0.04, 8.62, 24.31], [1.53, 3.28, 24.25], [1.53, 6.3, 7.65], [-0.0, 5.48, 7.41], [-0.0, 4.35, 8.88], [-4.62, 3.29, 8.92], [1.54, 6.52, 10.49], [-0.0, 5.43, 10.46], [-0.0, 4.35, 12.0], [-4.62, 3.27, 12.01], [1.54, 6.53, 13.54], [-0.0, 5.44, 13.54], [0.0, 4.35, 15.08], [1.54, 7.61, 15.08], [1.54, 6.53, 16.62], [0.0, 5.44, 16.62], [-0.0, 4.35, 18.16], [1.54, 7.61, 18.16], [1.54, 6.52, 19.7], [-0.0, 5.44, 19.7], [0.0, 4.35, 21.25], [1.54, 7.6, 21.23], [1.54, 6.5, 22.8], [-0.01, 5.43, 22.82], [-0.01, 4.21, 24.32], [-4.56, 3.28, 24.29], [-1.54, 1.95, 7.65], [3.07, 5.48, 7.41], [3.08, 4.35, 8.88], [-1.54, 3.29, 8.92], [-1.54, 2.17, 10.49], [3.07, 5.43, 10.46], [3.08, 4.35, 12.0], [-1.54, 3.27, 12.01], [-1.54, 2.18, 13.54], [3.08, 5.44, 13.54], [3.08, 4.35, 15.08], [-1.54, 3.26, 15.08], [-1.54, 2.18, 16.62], [3.08, 5.44, 16.62], [3.08, 4.35, 18.16], [-1.54, 3.26, 18.16], [-1.54, 2.17, 19.69], [3.08, 5.44, 19.69], [3.07, 4.34, 21.23], [-1.54, 3.26, 21.22], [-1.54, 2.14, 22.76], [3.07, 5.43, 22.74], [3.05, 4.24, 24.25], [-1.6, 3.28, 24.24], [0.05, 5.08, 48.47], [-1.12, 2.97, 47.66], [-1.05, 7.49, 47.63], [0.13, 1.02, 48.59], [-3.17, 3.13, 46.22], [-4.9, 5.09, 46.3], [1.52, 5.08, 46.09], [2.97, 2.72, 45.91], [-0.05, 0.67, 44.05], [-1.59, 7.32, 43.9], [-1.62, 2.99, 43.9], [-0.04, 5.29, 43.75], [3.04, 3.11, 41.84], [1.48, 5.14, 41.69], [-4.67, 5.14, 41.68], [-3.11, 2.81, 41.53], [-0.03, 4.99, 39.62], [-1.59, 2.96, 39.47], [-1.59, 7.31, 39.47], [-0.04, 0.94, 39.32], [-3.11, 3.11, 37.41], [-4.67, 5.14, 37.26], [1.48, 5.14, 37.26], [3.05, 2.81, 37.11], [-0.03, 0.64, 35.2], [-1.59, 7.32, 35.04], [-1.59, 2.96, 35.05], [-0.04, 5.29, 34.9], [3.04, 3.11, 32.98], [1.48, 5.14, 32.83], [-4.67, 5.14, 32.83], [-3.11, 2.81, 32.68], [-0.12, 4.97, 30.88], [-1.62, 2.92, 30.57], [-1.6, 7.33, 30.6], [-0.01, 0.93, 30.48], [-3.09, 3.11, 28.46], [-4.62, 5.1, 28.42], [1.46, 5.2, 28.59], [3.0, 2.88, 28.28], [-0.13, 1.04, 26.56], [-1.64, 7.42, 26.25], [3.28, 6.38, 25.8], [-0.49, 5.19, 26.63]], "relaxed_positions_A": [[-1.54, 6.3, 7.65], [-3.08, 5.48, 7.41], [-3.08, 4.35, 8.88], [4.61, 3.29, 8.92], [-1.54, 6.52, 10.49], [-3.08, 5.43, 10.46], [-3.08, 4.35, 12.0], [4.61, 3.27, 12.01], [-1.54, 6.53, 13.54], [-3.08, 5.44, 13.54], [-3.08, 4.35, 15.08], [4.61, 3.26, 15.08], [-1.54, 6.53, 16.62], [-3.08, 5.44, 16.62], [-3.08, 4.35, 18.16], [-1.54, 7.61, 18.16], [-1.54, 6.53, 19.7], [-3.08, 5.44, 19.69], [-3.09, 4.35, 21.22], [-1.54, 7.6, 21.25], [-1.53, 6.56, 22.84], [-3.09, 5.51, 22.73], [-3.17, 4.34, 24.13], [4.63, 3.34, 24.35], [1.53, 1.95, 7.65], [-0.0, 1.13, 7.41], [-0.0, 0.0, 8.88], [1.54, 3.29, 8.92], [1.54, 2.17, 10.49], [-0.0, 1.08, 10.46], [-0.0, 0.0, 12.0], [1.54, 3.27, 12.01], [1.54, 2.18, 13.54], [0.0, 1.09, 13.54], [-6.15, 4.35, 15.08], [1.54, 3.26, 15.08], [1.54, 2.18, 16.62], [0.0, 1.09, 16.62], [0.0, 8.7, 18.16], [1.54, 3.26, 18.16], [1.53, 2.18, 19.69], [-0.01, 1.09, 19.69], [-0.01, 8.7, 21.23], [1.52, 3.28, 21.21], [1.51, 2.18, 22.71], [-0.02, 1.1, 22.78], [0.07, 8.61, 24.26], [1.51, 3.22, 24.29], [1.53, 6.3, 7.65], [-0.0, 5.48, 7.41], [-0.0, 4.35, 8.88], [-4.62, 3.29, 8.92], [1.54, 6.52, 10.49], [-0.0, 5.43, 10.46], [-0.0, 4.35, 12.0], [-4.62, 3.27, 12.01], [1.54, 6.53, 13.54], [0.0, 5.44, 13.54], [0.0, 4.35, 15.08], [1.54, 7.61, 15.08], [1.54, 6.53, 16.62], [0.0, 5.44, 16.62], [0.0, 4.35, 18.16], [1.54, 7.61, 18.16], [1.53, 6.52, 19.7], [-0.01, 5.44, 19.71], [-0.03, 4.35, 21.25], [1.52, 7.6, 21.24], [1.53, 6.48, 22.78], [-0.02, 5.41, 22.85], [-0.07, 4.23, 24.35], [-4.58, 3.21, 24.26], [-1.54, 1.95, 7.65], [3.07, 5.48, 7.41], [3.08, 4.35, 8.88], [-1.54, 3.29, 8.92], [-1.54, 2.17, 10.49], [3.07, 5.43, 10.46], [3.08, 4.35, 12.0], [-1.54, 3.27, 12.01], [-1.54, 2.18, 13.54], [3.08, 5.44, 13.54], [3.08, 4.35, 15.08], [-1.54, 3.26, 15.08], [-1.54, 2.18, 16.62], [3.08, 5.44, 16.62], [3.08, 4.35, 18.16], [-1.54, 3.26, 18.16], [-1.54, 2.17, 19.7], [3.07, 5.43, 19.69], [3.07, 4.34, 21.23], [-1.56, 3.25, 21.24], [-1.59, 2.17, 22.8], [3.05, 5.4, 22.76], [3.08, 4.31, 24.33], [-1.66, 3.31, 24.31], [0.21, 5.25, 48.57], [-0.96, 3.14, 47.76], [-0.89, 7.66, 47.73], [0.29, 1.19, 48.69], [-3.01, 3.3, 46.32], [-4.74, 5.27, 46.4], [1.68, 5.26, 46.19], [3.13, 2.89, 46.01], [0.11, 0.84, 44.16], [-1.43, 7.49, 44.0], [-1.46, 3.16, 44.0], [0.12, 5.46, 43.85], [3.2, 3.29, 41.94], [1.64, 5.31, 41.79], [-4.51, 5.31, 41.79], [-2.95, 2.99, 41.64], [0.13, 5.16, 39.72], [-1.43, 3.14, 39.57], [-1.43, 7.49, 39.58], [0.12, 1.11, 39.42], [-2.95, 3.29, 37.51], [-4.51, 5.31, 37.36], [1.64, 5.31, 37.36], [3.21, 2.99, 37.21], [0.13, 0.81, 35.3], [-1.43, 7.49, 35.15], [-1.43, 3.14, 35.15], [0.12, 5.46, 35.0], [3.2, 3.29, 33.09], [1.64, 5.31, 32.94], [-4.51, 5.31, 32.94], [-2.95, 2.99, 32.79], [0.04, 5.07, 30.99], [-1.53, 3.06, 30.63], [-1.34, 7.47, 30.81], [0.16, 1.12, 30.55], [-2.95, 3.22, 28.43], [-4.17, 5.39, 28.82], [1.66, 5.31, 28.76], [3.39, 3.12, 28.43], [1.49, 1.65, 25.81], [-1.63, 6.96, 26.16], [3.05, 6.42, 25.78], [-0.27, 4.97, 26.79]], "largest_force_eV_per_A": 0.028}, "notes_on_the_results": {"warnings": ["Alone, the slab of SiC has states deep in its gap, as a face that isn't fully reconstructed does. Its bare levels, the dipole and the work may therefore be far from a real surface's, and so may the line-up where the crystals hardly bond.", "The joined cell has rearranged, moving an atom of In in CuInTe₂ by 2.0 Å, and another search could end elsewhere.", "The crystals have begun to react or mix, and the values include that. These atoms have lost at least half of their shortest bonds to their own crystal, and are bonded to the other: 1 In of CuInTe₂ (from Te to C)."]}, "run_times": ["structure search with the learned potential PET-MAD and D3 (140 atoms): 408 s on 16 vCPUs (Intel Xeon).", "r²SCAN+rVV10 potentials and edges of a bulk crystal in our DFT code, 2 runs (2 to 8 atoms): 6 to 7 s each on 16 vCPUs (AMD EPYC, Intel Xeon).", "HSE06 band edges of a bulk crystal in our DFT code, 2 runs (2 to 8 atoms): 8 to 14 s each on 16 vCPUs (AMD EPYC, Intel Xeon).", "r²SCAN+rVV10 relaxation of a slab in our DFT code, 3 runs (44 to 140 atoms): 46 to 450 s each on 16 vCPUs (Intel Xeon).", "r²SCAN+rVV10 single point of a slab in our DFT code, 3 runs (44 to 140 atoms): 46 to 446 s each on 16 vCPUs (Intel Xeon)."]}